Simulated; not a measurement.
{"material": "Fm-3m CoSi₂(111) on R-3m KNdTe₂(10-14)", "family": "metals on semiconductors and insulators", "design": {"substrate": "KNdTe2", "film": "CoSi2", "fit": 1}, "method": "One abrupt interface between two stoichiometric slabs in vacuum, at 0 K, with the film strained to the substrate. Indices are on the axes of each space group's standard setting. Each crystal was relaxed beforehand in r²SCAN+rVV10 in VASP. The learned potential PET-MAD ranked its faces and endings, and with D3 chose the arrangement, and but for magnetic metals and some other magnets set the film's thinning and inner displacements and each slab's far face, which DFT holds as they are. r²SCAN+rVV10 in our DFT code (PAW, 480 eV, dipole correction) relaxed up to 6 Å on each side of the interface, and the same atoms of each slab alone, for up to three pairs of endings. The values are those of the pair with the highest work of separation less the cost of its two cuts, which is the potential's less what the bare slabs gain in DFT. Band edges are those of the unstrained bulk crystals in HSE06, plus any spin–orbit shift from r²SCAN in VASP, lined up by the atoms' potentials in each slab's middle, and followed to the interface along any field there.", "check_against_measurements": {"summary": "The barriers were compared with published measurements on 249 pairs, whatever face was measured and with a pair's two barriers related by its measured gap, and were 0.45 eV off for electrons and 0.53 for holes (root mean square), with the largest misses on wide gaps. Their differences between two substrates under one metal beat predicting none, though for electrons only narrowly without the gaps of over 5 eV, but those between two metals on one substrate didn't: they were 0.44 eV off against 0.38, though 70% of those measured at 0.2 eV or more had the right sign. The works were compared with those of 62 pairs, mostly from liquid drops on ceramics or glass and then raised by 28% (the median by which the solid metals' calculated surface energies exceed their liquids' measured surface tensions), and were 0.76 J/m² too high on average, most of all on nitrides, SiC and diamond, and their differences were worse than predicting none (1.04 against 0.54 J/m²). The dipole is unchecked. Where two metals' barriers were calculated to differ by 0.65 eV or more, the measured difference was typically a third of that, so a ranking of metals is the calculation's, and may not hold in real contacts. The 25 electron barriers that were calculated at 0.6 eV or less, with 1.5 eV or more for holes, were 0.5 eV too low on average. About a fifth of the library was added after this comparison: most of its magnets, ordered alloys and semimetals, every crystal of over 24 atoms, and those with Pr, Nd or a noble gas. Eleven electron barriers with those metals, seven of them Cr's, were then 0.77 eV off, or 0.43 without Cr on BN, which was 2.2 eV too low. Three more were stopped unfinished.", "properties": {"electron barrier": {"bar": "missed, with an error in a change of substrate of 0.63 eV, against a bar of 0.40 and 1.31 for predicting no change", "least_change_taken_as_resolved": "0.65 eV"}, "hole barrier": {"bar": "missed, with an error in a change of substrate of 0.80 eV, against a bar of 0.40 and 1.71 for predicting no change", "least_change_taken_as_resolved": "0.8 eV"}}, "failed": {"a barrier's change between two metals on one substrate": "an error of 0.44 eV, against a bar of 0.40 and 0.38 for predicting no change", "work of separation": "an error in a change of 1.04 J/m², against a bar of 0.45 and 0.54 for predicting no change"}}, "known_limit": "Against measurements of liquid metals on crystals with a gap, this method's works of separation did worse than predicting no change. They are those of ideal, clean faces, and can be many times the measured ones, above all on diamond, SiC and nitrides.", "warnings": ["The 4f electrons of Nd are held in the core, as for a trivalent atom, by pslibrary's PAW files with an added f projector that was set by agreement with VASP.", "In real KNdTe₂, 4f levels can lie inside this gap, which may then be narrower, and neither code has them.", "Nothing tests how far the two crystals would react in time, or whether this interface could be grown. Other faces, endings or oxygen contents can give very different values."], "substrate": {"formula": "KNdTe2", "space_group": "R-3m", "lattice_lengths_A": [4.596, 4.596, 24.346], "face": "(10-14)", "cells_in_the_ending": 1, "outer_planes_before_relaxing": "KNdTe₂, KNdTe₂ at 3.5 Å", "on_the_relaxed_bare_face": "each element's outermost atom lies at a depth of 0.0 Å for Te, 0.1 Å for K and 0.5 Å for Nd", "hse06_gap_eV": 1.59, "r2scan_rvv10_gap_without_spin_orbit_coupling_eV": 1.52, "spin_orbit_coupling_included": true, "bare_ionisation_energy_eV": 4.68, "bare_electron_affinity_eV": 3.09}, "film": {"formula": "CoSi2", "space_group": "Fm-3m", "lattice_lengths_A": [5.308, 5.308, 5.308], "face": "(111)", "cells_in_the_ending": 1, "outer_planes_before_relaxing": "Si, Co at 0.8 Å, Si at 1.5 Å", "on_the_relaxed_bare_face": "each element's outermost atom lies at a depth of 0.0 Å for Si and 0.7 Å for Co", "note": "The lattice lengths are the unstrained crystal's, and the bare levels the strained film's.", "bare_work_function_eV": 5.23}, "fit": "11 cells of CoSi₂(111) on 3 of KNdTe₂(10-14), with [2-31] along [20-2-1], in 133.7 Å² and 216 atoms; the film is strained by +3.2% and −3.5% in the plane and +0.6% along its normal", "values": {"electron_barrier_eV": 0.88, "hole_barrier_eV": 0.7, "work_of_separation_J_per_m2": 0.79, "shortest_distance_across_A": 2.69, "interface_dipole_eV": 1.25}, "standard_errors": {}, "definitions": {"electron_barrier_eV": "The substrate's conduction edge less the Fermi level.", "hole_barrier_eV": "The Fermi level less the substrate's valence edge.", "work_of_separation_J_per_m2": "The energy to part the interface into two relaxed slabs, with the film still strained.", "shortest_distance_across_A": "The shortest distance between an atom of the substrate and one of the film.", "interface_dipole_eV": "How far joining raises the film's levels against the substrate's, from where a common vacuum level puts them."}, "search": ["the learned potential PET-MAD, with D3's dispersion, relaxed 32 placings, and has a work of separation of 0.75 J/m² for this one", "KNdTe₂ ends, before relaxing and in one cell of its face, in KNdTe₂, KNdTe₂ at 3.5 Å", "CoSi₂ ends, before relaxing and in one cell of its face, in Si, Co at 0.8 Å, Si at 1.5 Å", "the potential has no spin, and was given La in place of Nd"], "other_endings": [], "bonding": "shortest distance across 2.69 Å (Co–Te, the film's atom first); contacts within 1.17 times their covalent radii and 0.7 Å of both atoms' shortest: Co–Te 1.5 per nm² at 2.69–2.73 Å, Si–Te 1.5 per nm² at 2.78–2.84 Å, Si–Nd 6.0 per nm² at 2.98–3.50 Å, Co–Nd 3.0 per nm² at 3.13–3.65 Å, Si–K 3.7 per nm² at 3.31–3.58 Å, Co–K 1.5 per nm² at 3.51–3.59 Å", "structure": {"cell_A": [[0.0, 9.696, 0.0], [-13.787, 0.0, 0.0], [0.0, 0.0, 48.0]], "symbols": "Te K Nd Te Te K Nd Te Te K Nd Te Te K Nd Te Te K Nd Te Te K Nd Te Te K Nd Te Te K Nd Te Te K Nd Te Te K Nd Te Te K Nd Te Te K Nd Te Te K Nd Te Te K Nd Te Te K Nd Te Te K Nd Te Te K Nd Te Te K Nd Te Te K Nd Te Te K Nd Te Te K Nd Te Si Co Si Si Co Si Si Co Si Si Co Si Si Co Si Si Co Si Si Co Si Si Co Si Si Co Si Si Co Si Si Co Si Si Co Si Si Co Si Si Co Si Si Co Si Si Co Si Si Co Si Si Co Si Si Co Si Si Co Si Si Co Si Si Co Si Si Co Si Si Co Si Si Co Si Si Co Si Si Co Si Si Co Si Si Co Si Si Co Si Si Co Si Si Co Si Si Co Si Si Co Si Si Co Si Si Co Si Si Co Si Si Co Si Si Co Si Si Co Si Si Co Si Si Co Si Si Co Si Si Co Si", "substrate_atoms": 84, "positions_from_the_learned_potential_A": [[-6.89, 8.79, 7.16], [-4.59, 6.15, 7.33], [-4.59, 1.19, 7.57], [-6.89, 3.46, 7.49], [-4.6, 1.32, 10.7], [-6.89, 8.4, 10.71], [-6.89, 3.59, 10.72], [-9.2, 5.81, 10.85], [-6.89, 3.62, 13.98], [-4.6, 0.98, 14.12], [-4.6, 5.83, 14.12], [-6.89, 8.04, 14.26], [-4.6, 5.8, 17.31], [-6.89, 3.16, 17.45], [-6.89, 8.01, 17.45], [-9.19, 0.52, 17.59], [-6.89, 7.98, 20.64], [-4.6, 5.34, 20.78], [-4.6, 0.49, 20.78], [-6.89, 2.7, 20.92], [-4.6, 0.52, 24.01], [-6.86, 7.58, 24.17], [-6.88, 2.79, 24.15], [-9.2, 5.04, 24.48], [-6.87, 2.57, 27.28], [-9.14, 0.12, 27.49], [-9.2, 4.63, 27.78], [-6.9, 6.88, 28.23], [-2.29, 8.79, 7.16], [-13.78, 6.15, 7.33], [-13.78, 1.19, 7.57], [-2.3, 3.46, 7.49], [-0.0, 1.32, 10.7], [-2.3, 8.4, 10.71], [-2.3, 3.59, 10.72], [-4.6, 5.81, 10.85], [-2.3, 3.62, 13.98], [-0.0, 0.98, 14.12], [-0.0, 5.83, 14.12], [-2.3, 8.04, 14.26], [-0.0, 5.8, 17.31], [-2.3, 3.16, 17.45], [-2.3, 8.01, 17.45], [-4.6, 0.52, 17.59], [-2.3, 7.98, 20.64], [-0.0, 5.34, 20.78], [-0.0, 0.49, 20.78], [-2.3, 2.7, 20.92], [-13.76, 0.51, 24.01], [-2.32, 7.59, 24.11], [-2.28, 2.77, 24.15], [-4.59, 4.96, 24.51], [-2.07, 2.48, 27.28], [-4.64, 0.0, 27.45], [-4.38, 4.52, 27.97], [-2.46, 7.11, 27.5], [-11.48, 8.79, 7.16], [-9.19, 6.15, 7.33], [-9.19, 1.19, 7.57], [-11.49, 3.46, 7.49], [-9.19, 1.32, 10.7], [-11.49, 8.4, 10.71], [-11.49, 3.59, 10.72], [-0.0, 5.81, 10.85], [-11.49, 3.62, 13.98], [-9.19, 0.98, 14.12], [-9.19, 5.83, 14.12], [-11.49, 8.04, 14.26], [-9.19, 5.8, 17.31], [-11.49, 3.16, 17.45], [-11.49, 8.01, 17.45], [-13.79, 0.52, 17.59], [-11.49, 7.98, 20.64], [-9.19, 5.34, 20.78], [-9.19, 0.49, 20.78], [-11.49, 2.7, 20.92], [-9.19, 0.51, 24.03], [-11.48, 7.61, 24.15], [-11.5, 2.8, 24.15], [-13.77, 5.05, 24.37], [-11.6, 2.67, 27.31], [-13.7, 9.6, 27.5], [-0.09, 4.98, 27.71], [-11.3, 7.2, 28.2], [-6.66, 1.19, 40.84], [-6.26, 3.29, 40.21], [-8.36, 2.73, 39.42], [-6.25, 3.27, 37.91], [-8.36, 2.73, 37.12], [-6.7, 1.31, 36.34], [-8.35, 2.77, 34.83], [-6.7, 1.34, 34.05], [-6.3, 3.44, 33.28], [-6.68, 1.36, 31.78], [-6.27, 3.45, 30.99], [-8.38, 2.82, 30.37], [-9.17, 8.24, 40.84], [-8.77, 0.64, 40.21], [-10.87, 0.09, 39.42], [-8.75, 0.63, 37.91], [-10.86, 0.08, 37.12], [-9.21, 8.36, 36.34], [-10.86, 0.1, 34.82], [-9.24, 8.36, 34.0], [-8.81, 0.78, 33.28], [-9.23, 8.37, 31.73], [-8.8, 0.75, 30.98], [-10.91, 0.27, 30.42], [-7.92, 4.72, 40.84], [-7.51, 6.81, 40.21], [-9.62, 6.26, 39.42], [-7.5, 6.8, 37.91], [-9.61, 6.25, 37.12], [-7.96, 4.84, 36.34], [-9.61, 6.27, 34.83], [-7.94, 4.88, 34.04], [-7.58, 6.97, 33.2], [-7.94, 4.85, 31.77], [-7.59, 6.95, 30.82], [-9.71, 6.35, 30.4], [-12.93, 9.13, 40.84], [-12.53, 1.52, 40.21], [-0.84, 0.97, 39.42], [-12.51, 1.51, 37.91], [-0.84, 0.97, 37.12], [-12.97, 9.24, 36.34], [-0.83, 0.99, 34.83], [-12.97, 9.25, 34.05], [-12.57, 1.67, 33.3], [-12.97, 9.24, 31.78], [-12.57, 1.64, 31.04], [-0.88, 1.1, 30.44], [-11.68, 5.6, 40.84], [-11.27, 7.69, 40.21], [-13.38, 7.14, 39.42], [-11.26, 7.68, 37.91], [-13.37, 7.14, 37.12], [-11.72, 5.72, 36.34], [-13.37, 7.15, 34.83], [-11.72, 5.75, 34.02], [-11.34, 7.84, 33.2], [-11.73, 5.72, 31.76], [-11.36, 7.82, 30.83], [-13.52, 7.26, 30.35], [-10.42, 2.07, 40.84], [-10.02, 4.17, 40.21], [-12.12, 3.61, 39.42], [-10.01, 4.15, 37.91], [-12.12, 3.61, 37.12], [-10.46, 2.19, 36.34], [-12.12, 3.64, 34.83], [-10.46, 2.22, 34.06], [-10.06, 4.32, 33.26], [-10.45, 2.23, 31.8], [-10.02, 4.28, 30.93], [-12.12, 3.71, 30.3], [-2.9, 0.31, 40.84], [-2.5, 2.41, 40.21], [-4.6, 1.85, 39.42], [-2.49, 2.39, 37.91], [-4.6, 1.85, 37.12], [-2.94, 0.43, 36.34], [-4.59, 1.86, 34.84], [-2.95, 0.45, 34.05], [-2.54, 2.54, 33.27], [-2.96, 0.43, 31.76], [-2.55, 2.54, 30.99], [-4.65, 1.98, 30.38], [-1.65, 6.48, 40.84], [-1.25, 8.58, 40.21], [-3.35, 8.02, 39.42], [-1.23, 8.56, 37.91], [-3.34, 8.02, 37.12], [-1.69, 6.6, 36.34], [-3.36, 8.04, 34.83], [-1.7, 6.61, 34.05], [-1.29, 8.72, 33.28], [-1.71, 6.6, 31.78], [-1.28, 8.71, 31.02], [-3.36, 8.11, 30.29], [-0.4, 2.95, 40.84], [-13.78, 5.05, 40.21], [-2.1, 4.5, 39.42], [-13.77, 5.04, 37.91], [-2.09, 4.49, 37.12], [-0.44, 3.07, 36.34], [-2.09, 4.51, 34.84], [-0.44, 3.1, 34.05], [-0.04, 5.19, 33.24], [-0.43, 3.11, 31.77], [-0.01, 5.15, 30.87], [-2.14, 4.66, 30.34], [-5.41, 7.36, 40.84], [-5.01, 9.46, 40.21], [-7.11, 8.9, 39.42], [-4.99, 9.44, 37.91], [-7.1, 8.9, 37.12], [-5.45, 7.48, 36.34], [-7.13, 8.93, 34.82], [-5.49, 7.5, 34.03], [-5.05, 9.6, 33.26], [-5.46, 7.52, 31.76], [-5.04, 9.57, 30.94], [-7.13, 9.1, 30.37], [-4.16, 3.84, 40.84], [-3.75, 5.93, 40.21], [-5.86, 5.38, 39.42], [-3.74, 5.92, 37.91], [-5.85, 5.37, 37.12], [-4.2, 3.95, 36.34], [-5.84, 5.39, 34.84], [-4.19, 3.96, 34.07], [-3.81, 6.07, 33.3], [-4.17, 3.95, 31.82], [-3.81, 6.04, 31.04], [-5.87, 5.51, 30.42]], "relaxed_positions_A": [[-6.89, 8.79, 7.16], [-4.59, 6.15, 7.33], [-4.59, 1.19, 7.57], [-6.89, 3.46, 7.49], [-4.6, 1.32, 10.7], [-6.89, 8.4, 10.71], [-6.89, 3.59, 10.72], [-9.2, 5.81, 10.85], [-6.89, 3.62, 13.98], [-4.6, 0.98, 14.12], [-4.6, 5.83, 14.12], [-6.89, 8.04, 14.26], [-4.6, 5.8, 17.31], [-6.89, 3.16, 17.45], [-6.89, 8.01, 17.45], [-9.19, 0.52, 17.59], [-6.89, 7.98, 20.64], [-4.6, 5.34, 20.78], [-4.6, 0.49, 20.78], [-6.89, 2.7, 20.92], [-4.61, 0.55, 23.96], [-6.88, 7.57, 24.18], [-6.89, 2.79, 24.11], [-9.22, 4.99, 24.44], [-6.91, 2.56, 27.23], [-9.14, 0.07, 27.43], [-9.24, 4.58, 27.66], [-6.96, 6.81, 28.16], [-2.29, 8.79, 7.16], [-13.78, 6.15, 7.33], [-13.78, 1.19, 7.57], [-2.3, 3.46, 7.49], [-0.0, 1.32, 10.7], [-2.3, 8.4, 10.71], [-2.3, 3.59, 10.72], [-4.6, 5.81, 10.85], [-2.3, 3.62, 13.98], [0.0, 0.98, 14.12], [0.0, 5.83, 14.12], [-2.3, 8.04, 14.26], [0.0, 5.8, 17.31], [-2.3, 3.16, 17.45], [-2.3, 8.01, 17.45], [-4.6, 0.52, 17.59], [-2.3, 7.98, 20.64], [0.0, 5.34, 20.78], [0.0, 0.49, 20.78], [-2.3, 2.7, 20.92], [-13.78, 0.54, 23.97], [-2.34, 7.59, 24.11], [-2.31, 2.79, 24.11], [-4.61, 4.92, 24.54], [-2.08, 2.48, 27.21], [-4.65, 0.0, 27.39], [-4.4, 4.43, 27.99], [-2.52, 7.07, 27.54], [-11.48, 8.79, 7.16], [-9.19, 6.15, 7.33], [-9.19, 1.19, 7.57], [-11.49, 3.46, 7.49], [-9.19, 1.32, 10.7], [-11.49, 8.4, 10.71], [-11.49, 3.59, 10.72], [-0.0, 5.81, 10.85], [-11.49, 3.62, 13.98], [-9.19, 0.98, 14.12], [-9.19, 5.83, 14.12], [-11.49, 8.04, 14.26], [-9.19, 5.8, 17.31], [-11.49, 3.16, 17.45], [-11.49, 8.01, 17.45], [-13.79, 0.52, 17.59], [-11.49, 7.98, 20.64], [-9.19, 5.34, 20.78], [-9.19, 0.49, 20.78], [-11.49, 2.7, 20.92], [-9.21, 0.54, 23.98], [-11.49, 7.62, 24.15], [-11.52, 2.78, 24.11], [-13.79, 5.02, 24.4], [-11.63, 2.65, 27.28], [-13.74, 9.57, 27.45], [-0.12, 4.92, 27.68], [-11.33, 7.16, 28.13], [-6.63, 1.16, 40.8], [-6.23, 3.25, 40.17], [-8.33, 2.7, 39.38], [-6.21, 3.24, 37.87], [-8.32, 2.69, 37.08], [-6.67, 1.28, 36.3], [-8.33, 2.74, 34.77], [-6.69, 1.3, 34.01], [-6.29, 3.4, 33.25], [-6.67, 1.33, 31.73], [-6.26, 3.41, 30.96], [-8.35, 2.81, 30.29], [-9.13, 8.21, 40.8], [-8.73, 0.61, 40.17], [-10.83, 0.05, 39.38], [-8.72, 0.6, 37.87], [-10.83, 0.05, 37.08], [-9.17, 8.33, 36.3], [-10.85, 0.08, 34.77], [-9.22, 8.34, 33.96], [-8.8, 0.76, 33.23], [-9.22, 8.35, 31.67], [-8.79, 0.75, 30.94], [-10.9, 0.26, 30.37], [-7.88, 4.68, 40.8], [-7.48, 6.78, 40.17], [-9.58, 6.22, 39.38], [-7.46, 6.77, 37.87], [-9.57, 6.22, 37.08], [-7.92, 4.8, 36.3], [-9.6, 6.25, 34.78], [-7.94, 4.86, 33.99], [-7.57, 6.94, 33.16], [-7.91, 4.83, 31.72], [-7.59, 6.94, 30.78], [-9.7, 6.35, 30.32], [-12.89, 9.09, 40.8], [-12.49, 1.49, 40.17], [-0.81, 0.94, 39.38], [-12.48, 1.48, 37.87], [-0.8, 0.93, 37.08], [-12.93, 9.21, 36.3], [-0.82, 0.95, 34.77], [-12.96, 9.21, 33.99], [-12.55, 1.64, 33.27], [-12.97, 9.22, 31.71], [-12.56, 1.63, 31.0], [-0.87, 1.08, 30.4], [-11.64, 5.57, 40.8], [-11.24, 7.66, 40.17], [-13.34, 7.11, 39.38], [-11.22, 7.65, 37.87], [-13.33, 7.1, 37.08], [-11.68, 5.68, 36.3], [-13.35, 7.12, 34.78], [-11.7, 5.72, 33.97], [-11.32, 7.81, 33.16], [-11.71, 5.69, 31.69], [-11.35, 7.8, 30.79], [-13.5, 7.22, 30.29], [-10.39, 2.04, 40.8], [-9.99, 4.13, 40.17], [-12.09, 3.58, 39.38], [-9.97, 4.12, 37.87], [-12.08, 3.58, 37.08], [-10.43, 2.16, 36.3], [-12.09, 3.62, 34.77], [-10.44, 2.2, 34.01], [-10.04, 4.29, 33.2], [-10.44, 2.22, 31.73], [-9.99, 4.27, 30.86], [-12.1, 3.68, 30.22], [-2.87, 0.28, 40.8], [-2.47, 2.37, 40.17], [-4.57, 1.82, 39.38], [-2.45, 2.36, 37.87], [-4.56, 1.81, 37.08], [-2.91, 0.39, 36.3], [-4.58, 1.82, 34.78], [-2.94, 0.4, 34.0], [-2.53, 2.5, 33.27], [-2.94, 0.39, 31.7], [-2.55, 2.51, 31.0], [-4.64, 1.96, 30.32], [-1.61, 6.45, 40.8], [-1.21, 8.54, 40.17], [-3.31, 7.99, 39.38], [-1.2, 8.53, 37.87], [-3.31, 7.98, 37.08], [-1.65, 6.56, 36.3], [-3.35, 8.0, 34.78], [-1.67, 6.58, 34.0], [-1.29, 8.68, 33.24], [-1.71, 6.57, 31.72], [-1.28, 8.67, 30.95], [-3.34, 8.06, 30.19], [-0.36, 2.92, 40.8], [-13.75, 5.02, 40.17], [-2.06, 4.46, 39.38], [-13.73, 5.0, 37.87], [-2.05, 4.46, 37.08], [-0.4, 3.04, 36.3], [-2.07, 4.48, 34.79], [-0.41, 3.07, 34.01], [-0.03, 5.16, 33.18], [-0.43, 3.07, 31.72], [-0.0, 5.11, 30.81], [-2.14, 4.6, 30.31], [-5.37, 7.33, 40.8], [-4.97, 9.42, 40.17], [-7.07, 8.87, 39.38], [-4.96, 9.41, 37.87], [-7.07, 8.87, 37.08], [-5.41, 7.45, 36.3], [-7.12, 8.89, 34.77], [-5.48, 7.47, 33.99], [-5.04, 9.56, 33.21], [-5.44, 7.48, 31.71], [-5.02, 9.53, 30.88], [-7.11, 9.09, 30.3], [-4.12, 3.8, 40.8], [-3.72, 5.9, 40.17], [-5.82, 5.34, 39.38], [-3.7, 5.88, 37.87], [-5.81, 5.34, 37.08], [-4.16, 3.92, 36.3], [-5.84, 5.37, 34.79], [-4.18, 3.94, 34.05], [-3.8, 6.04, 33.27], [-4.17, 3.91, 31.8], [-3.81, 6.0, 31.0], [-5.87, 5.5, 30.36]], "largest_force_eV_per_A": 0.026}, "run_times": ["structure search with the learned potential PET-MAD and D3 (216 atoms): 244 s on 16 vCPUs (Intel Xeon).", "r²SCAN+rVV10 potentials and edges of a bulk crystal in our DFT code (4 atoms): 5 s on 16 vCPUs (AMD EPYC).", "HSE06 band edges of a bulk crystal in our DFT code (4 atoms): 37 s on 16 vCPUs (AMD EPYC).", "r²SCAN+rVV10 relaxation of a slab in our DFT code, 3 runs (84 to 216 atoms): 186 to 2,593 s each on 16 vCPUs (Intel Xeon).", "r²SCAN+rVV10 single point of a slab in our DFT code, 3 runs (84 to 216 atoms): 130 to 1,308 s each on 16 vCPUs (Intel Xeon)."]}